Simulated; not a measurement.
{"material": "I4/mmm Mn₃Ga(112) on P-3m1 CaMg₂Sb₂(0001)", "family": "metals on semiconductors and insulators", "design": {"substrate": "CaMg2Sb2", "film": "Mn3Ga", "fit": 1}, "method": "One abrupt interface between two stoichiometric slabs in vacuum, at 0 K, with the film strained to the substrate. Indices are on the axes of each space group's standard setting. Each crystal was relaxed beforehand in r²SCAN+rVV10 in VASP. The learned potential PET-MAD ranked its faces and endings, and with D3 chose the arrangement, and but for magnetic metals and some other magnets set the film's thinning and inner displacements and each slab's far face, which DFT holds as they are. r²SCAN+rVV10 in our DFT code (PAW, 480 eV, dipole correction) relaxed up to 6 Å on each side of the interface, and the same atoms of each slab alone, for up to three pairs of endings. The values are those of the pair with the highest work of separation less the cost of its two cuts, which is the potential's less what the bare slabs gain in DFT. Band edges are those of the unstrained bulk crystals in HSE06, plus any spin–orbit shift from r²SCAN in VASP, lined up by the atoms' potentials in each slab's middle, and followed to the interface along any field there.", "check_against_measurements": {"summary": "The barriers were compared with published measurements on 249 pairs, whatever face was measured and with a pair's two barriers related by its measured gap, and were 0.45 eV off for electrons and 0.53 for holes (root mean square), with the largest misses on wide gaps. Their differences between two substrates under one metal beat predicting none, though for electrons only narrowly without the gaps of over 5 eV, but those between two metals on one substrate didn't: they were 0.44 eV off against 0.38, though 70% of those measured at 0.2 eV or more had the right sign. The works were compared with those of 62 pairs, mostly from liquid drops on ceramics or glass and then raised by 28% (the median by which the solid metals' calculated surface energies exceed their liquids' measured surface tensions), and were 0.76 J/m² too high on average, most of all on nitrides, SiC and diamond, and their differences were worse than predicting none (1.04 against 0.54 J/m²). The dipole is unchecked. Where two metals' barriers were calculated to differ by 0.65 eV or more, the measured difference was typically a third of that, so a ranking of metals is the calculation's, and may not hold in real contacts. The 25 electron barriers that were calculated at 0.6 eV or less, with 1.5 eV or more for holes, were 0.5 eV too low on average. About a fifth of the library was added after this comparison: most of its magnets, ordered alloys and semimetals, every crystal of over 24 atoms, and those with Pr, Nd or a noble gas. Eleven electron barriers with those metals, seven of them Cr's, were then 0.77 eV off, or 0.43 without Cr on BN, which was 2.2 eV too low. Three more were stopped unfinished.", "properties": {"electron barrier": {"bar": "missed, with an error in a change of substrate of 0.63 eV, against a bar of 0.40 and 1.31 for predicting no change", "least_change_taken_as_resolved": "0.65 eV"}, "hole barrier": {"bar": "missed, with an error in a change of substrate of 0.80 eV, against a bar of 0.40 and 1.71 for predicting no change", "least_change_taken_as_resolved": "0.8 eV"}}, "failed": {"a barrier's change between two metals on one substrate": "an error of 0.44 eV, against a bar of 0.40 and 0.38 for predicting no change", "work of separation": "an error in a change of 1.04 J/m², against a bar of 0.45 and 0.54 for predicting no change"}}, "known_limit": "Against measurements of liquid metals on crystals with a gap, this method's works of separation did worse than predicting no change. They are those of ideal, clean faces, and can be many times the measured ones, above all on diamond, SiC and nitrides.", "warnings": ["r²SCAN often makes a magnetic metal's moments too large, as it may Mn₃Ga's.", "Nothing tests how far the two crystals would react in time, or whether this interface could be grown. Other faces, endings or oxygen contents can give very different values."], "substrate": {"formula": "CaMg2Sb2", "space_group": "P-3m1", "lattice_lengths_A": [4.652, 4.652, 7.538], "face": "(0001)", "cells_in_the_ending": 1, "outer_planes_before_relaxing": "Mg, Sb at 0.9 Å, Ca at 2.8 Å", "on_the_relaxed_bare_face": "each element's outermost atom lies at a depth of 0.0 Å for Mg, 0.6 Å for Sb and 2.6 Å for Ca", "hse06_gap_eV": 1.17, "r2scan_rvv10_gap_without_spin_orbit_coupling_eV": 1.15, "spin_orbit_coupling_included": true, "bare_ionisation_energy_eV": 3.88, "bare_electron_affinity_eV": 2.7}, "film": {"formula": "Mn3Ga", "space_group": "I4/mmm", "lattice_lengths_A": [3.802, 3.802, 7.279], "face": "(112)", "cells_in_the_ending": 1, "outer_planes_before_relaxing": "Mn₃Ga, Mn₃Ga at 2.2 Å", "on_the_relaxed_bare_face": "each element's outermost atom lies at a depth of 0.0 Å for Ga and 0.0 Å for Mn", "note": "The lattice lengths are the unstrained crystal's, and the bare levels the strained film's.", "bare_work_function_eV": 4.63}, "fit": "3 cells of Mn₃Ga(112) on 4 of CaMg₂Sb₂(0001), with [11-1] along [11-20], in 75.0 Å² and 132 atoms; the film is strained by +2.8% and −0.1% in the plane and −1.5% along its normal", "values": {"electron_barrier_eV": 0.66, "hole_barrier_eV": 0.51, "work_of_separation_J_per_m2": 1.17, "shortest_distance_across_A": 2.71, "interface_dipole_eV": 1.26}, "standard_errors": {}, "definitions": {"electron_barrier_eV": "The substrate's conduction edge less the Fermi level.", "hole_barrier_eV": "The Fermi level less the substrate's valence edge.", "work_of_separation_J_per_m2": "The energy to part the interface into two relaxed slabs, with the film still strained.", "shortest_distance_across_A": "The shortest distance between an atom of the substrate and one of the film.", "interface_dipole_eV": "How far joining raises the film's levels against the substrate's, from where a common vacuum level puts them."}, "search": ["the learned potential PET-MAD, with D3's dispersion, relaxed 32 placings, and has a work of separation of 1.95 J/m² for this one", "CaMg₂Sb₂ ends, before relaxing and in one cell of its face, in Mg, Sb at 0.9 Å, Ca at 2.8 Å", "Mn₃Ga ends, before relaxing and in one cell of its face, in Mn₃Ga, Mn₃Ga at 2.2 Å", "the potential has no spin, and was given V in place of Mn", "in the search, magnetic Mn₃Ga kept its bulk's structure throughout"], "other_endings": [], "bonding": "shortest distance across 2.71 Å (Ga–Mg, the film's atom first); contacts within 1.17 times their covalent radii and 0.7 Å of both atoms' shortest: Ga–Mg 2.7 per nm² at 2.71–2.76 Å, Mn–Mg 14.7 per nm² at 2.72–3.25 Å, Mn–Sb 5.3 per nm² at 2.91–3.25 Å", "magnetism": ["bulk Mn₃Ga is ferrimagnetic, with 3.7 µB on Mn (opposed) and 2.9 µB on Mn and 2.0 µB for each formula unit, which came lowest from 10 collinear starts in VASP's r²SCAN before it was relaxed, by 82 meV for each magnetic atom; longer and non-collinear orders weren't tried, and the real crystal's may differ", "in our DFT code's spheres, which differ from VASP's, its magnetic atoms nearest the interface have 3.5 to 4.0 µB on Mn, against 3.9 µB on Mn at the bare face; inside the slab they have 2.9 to 3.6 µB on Mn", "with spins started as in the bulk, the joined cell has 48.9 µB, and its parts 49.9"], "moments_of_the_structures_atoms_bohr_magnetons": [0.0, 0.0, 0.0, 0.0, 0.0, 0.0, 0.0, 0.0, 0.0, -0.0, 0.0, 0.0, -0.0, -0.05, 0.0, 0.0, 0.0, 0.0, 0.0, 0.0, 0.0, 0.0, 0.0, 0.0, 0.0, 0.0, 0.0, 0.0, 0.05, -0.0, 0.0, 0.0, 0.0, 0.0, 0.0, 0.0, 0.0, 0.0, 0.0, 0.0, 0.0, 0.0, 0.01, 0.04, 0.01, 0.0, 0.0, 0.0, 0.0, 0.0, 0.0, 0.0, 0.0, 0.0, 0.0, 0.0, 0.0, 0.01, 0.05, -0.03, -3.83, 3.78, 3.78, -0.08, -3.6, 2.92, 2.95, -0.09, -3.64, 2.97, 3.01, -0.09, -3.68, 2.93, 3.1, -0.09, -3.71, 3.43, 3.15, -0.08, -3.77, 3.74, 4.01, -0.05, -3.83, 3.78, 3.78, -0.08, -3.61, 2.92, 2.95, -0.09, -3.64, 2.94, 2.92, -0.09, -3.68, 2.95, 2.94, -0.09, -3.71, 3.05, 3.12, -0.1, -4.03, 3.7, 3.76, -0.06, -3.83, 3.78, 3.78, -0.08, -3.6, 2.93, 2.92, -0.09, -3.64, 2.95, 2.97, -0.09, -3.65, 2.94, 2.88, -0.09, -3.6, 2.83, 2.93, -0.09, -3.76, 3.55, 3.46, -0.06], "structure": {"cell_A": [[4.652, 0.0, 0.0], [0.0, 16.114, 0.0], [0.0, 0.0, 46.08]], "symbols": "Mg Sb Ca Sb Mg Mg Sb Ca Sb Mg Mg Sb Ca Sb Mg Mg Sb Ca Sb Mg Mg Sb Ca Sb Mg Mg Sb Ca Sb Mg Mg Sb Ca Sb Mg Mg Sb Ca Sb Mg Mg Sb Ca Sb Mg Mg Sb Ca Sb Mg Mg Sb Ca Sb Mg Mg Sb Ca Sb Mg Mn Mn Mn Ga Mn Mn Mn Ga Mn Mn Mn Ga Mn Mn Mn Ga Mn Mn Mn Ga Mn Mn Mn Ga Mn Mn Mn Ga Mn Mn Mn Ga Mn Mn Mn Ga Mn Mn Mn Ga Mn Mn Mn Ga Mn Mn Mn Ga Mn Mn Mn Ga Mn Mn Mn Ga Mn Mn Mn Ga Mn Mn Mn Ga Mn Mn Mn Ga Mn Mn Mn Ga", "substrate_atoms": 60, "positions_from_the_learned_potential_A": [[2.32, 1.35, 6.66], [4.65, 2.69, 7.25], [0.0, 0.0, 9.21], [2.33, 1.34, 11.04], [4.65, 2.69, 11.96], [2.33, 1.34, 13.94], [4.65, 2.69, 14.87], [0.0, 0.0, 16.72], [2.33, 1.34, 18.57], [4.65, 2.69, 19.5], [2.33, 1.34, 21.48], [4.64, 2.68, 22.48], [4.6, 16.1, 24.26], [2.32, 1.32, 26.3], [4.65, 2.79, 26.47], [4.65, 5.38, 6.66], [2.32, 6.72, 7.25], [2.33, 4.03, 9.21], [0.0, 5.37, 11.04], [2.33, 6.71, 11.96], [0.0, 5.37, 13.94], [2.33, 6.71, 14.87], [2.33, 4.03, 16.72], [0.0, 5.37, 18.57], [2.33, 6.71, 19.5], [0.0, 5.37, 21.48], [2.33, 6.7, 22.42], [2.32, 4.05, 24.22], [4.57, 5.5, 26.14], [2.25, 6.8, 26.42], [2.32, 9.4, 6.66], [4.65, 10.75, 7.25], [0.0, 8.06, 9.21], [2.33, 9.4, 11.04], [4.65, 10.74, 11.96], [2.33, 9.4, 13.94], [4.65, 10.74, 14.87], [0.0, 8.06, 16.72], [2.33, 9.4, 18.57], [4.65, 10.74, 19.5], [2.33, 9.4, 21.48], [4.64, 10.75, 22.39], [0.04, 8.07, 24.08], [2.61, 9.4, 26.02], [0.26, 10.63, 26.47], [4.65, 13.43, 6.66], [2.32, 14.77, 7.25], [2.33, 12.09, 9.21], [0.0, 13.43, 11.04], [2.33, 14.77, 11.96], [0.0, 13.43, 13.94], [2.33, 14.77, 14.87], [2.33, 12.09, 16.72], [0.0, 13.43, 18.57], [2.33, 14.77, 19.5], [0.0, 13.43, 21.48], [2.31, 14.78, 22.47], [2.28, 12.05, 24.17], [4.44, 13.27, 26.19], [2.1, 14.69, 26.46], [1.81, 9.39, 39.42], [4.13, 10.73, 39.42], [4.13, 8.05, 39.42], [1.81, 12.08, 39.42], [3.45, 12.08, 37.29], [1.12, 8.05, 37.29], [1.12, 10.73, 37.29], [3.45, 9.39, 37.29], [0.44, 9.39, 35.16], [2.77, 10.73, 35.16], [2.77, 8.05, 35.16], [0.44, 12.08, 35.16], [2.08, 12.08, 33.03], [4.41, 8.05, 33.03], [4.41, 10.73, 33.03], [2.08, 9.39, 33.03], [3.72, 9.39, 30.9], [1.4, 10.73, 30.9], [1.4, 8.05, 30.9], [3.72, 12.08, 30.9], [0.72, 12.08, 28.77], [3.04, 8.05, 28.77], [3.04, 10.73, 28.77], [0.72, 9.39, 28.77], [1.81, 4.02, 39.42], [4.13, 5.36, 39.42], [4.13, 2.68, 39.42], [1.81, 6.71, 39.42], [3.45, 6.71, 37.29], [1.12, 2.68, 37.29], [1.12, 5.36, 37.29], [3.45, 4.02, 37.29], [0.44, 4.02, 35.16], [2.77, 5.36, 35.16], [2.77, 2.68, 35.16], [0.44, 6.71, 35.16], [2.08, 6.71, 33.03], [4.41, 2.68, 33.03], [4.41, 5.36, 33.03], [2.08, 4.02, 33.03], [3.72, 4.02, 30.9], [1.4, 5.36, 30.9], [1.4, 2.68, 30.9], [3.72, 6.71, 30.9], [0.72, 6.71, 28.77], [3.04, 2.68, 28.77], [3.04, 5.36, 28.77], [0.72, 4.02, 28.77], [1.81, 14.76, 39.42], [4.13, 16.11, 39.42], [4.13, 13.42, 39.42], [1.81, 1.33, 39.42], [3.45, 1.33, 37.29], [1.12, 13.42, 37.29], [1.12, 16.11, 37.29], [3.45, 14.76, 37.29], [0.44, 14.76, 35.16], [2.77, 16.11, 35.16], [2.77, 13.42, 35.16], [0.44, 1.33, 35.16], [2.08, 1.33, 33.03], [4.41, 13.42, 33.03], [4.41, 16.11, 33.03], [2.08, 14.76, 33.03], [3.72, 14.76, 30.9], [1.4, 16.11, 30.9], [1.4, 13.42, 30.9], [3.72, 1.33, 30.9], [0.72, 1.33, 28.77], [3.04, 13.42, 28.77], [3.04, 16.11, 28.77], [0.72, 14.76, 28.77]], "relaxed_positions_A": [[2.32, 1.35, 6.66], [4.65, 2.69, 7.25], [0.0, 0.0, 9.21], [2.33, 1.34, 11.04], [4.65, 2.69, 11.96], [2.33, 1.34, 13.94], [4.65, 2.69, 14.87], [0.0, 0.0, 16.72], [2.33, 1.34, 18.57], [4.65, 2.69, 19.5], [2.33, 1.34, 21.48], [4.66, 2.66, 22.48], [4.66, 16.06, 24.4], [2.32, 1.28, 26.62], [4.64, 2.9, 26.93], [4.65, 5.38, 6.66], [2.32, 6.72, 7.25], [2.33, 4.03, 9.21], [0.0, 5.37, 11.04], [2.33, 6.71, 11.96], [0.0, 5.37, 13.94], [2.33, 6.71, 14.87], [2.33, 4.03, 16.72], [0.0, 5.37, 18.57], [2.33, 6.71, 19.5], [0.0, 5.37, 21.48], [2.33, 6.7, 22.35], [2.35, 4.09, 24.24], [4.7, 5.5, 25.99], [2.38, 6.81, 26.81], [2.32, 9.4, 6.66], [4.65, 10.75, 7.25], [0.0, 8.06, 9.21], [2.33, 9.4, 11.04], [4.65, 10.74, 11.96], [2.33, 9.4, 13.94], [4.65, 10.74, 14.87], [0.0, 8.06, 16.72], [2.33, 9.4, 18.57], [4.65, 10.74, 19.5], [2.33, 9.4, 21.48], [4.65, 10.76, 22.34], [0.0, 8.09, 24.11], [2.32, 9.39, 25.82], [-0.0, 10.49, 26.83], [4.65, 13.43, 6.66], [2.32, 14.77, 7.25], [2.33, 12.09, 9.21], [0.0, 13.43, 11.04], [2.33, 14.77, 11.96], [0.0, 13.43, 13.94], [2.33, 14.77, 14.87], [2.33, 12.09, 16.72], [0.0, 13.43, 18.57], [2.33, 14.77, 19.5], [0.0, 13.43, 21.48], [2.33, 14.8, 22.46], [2.33, 12.05, 24.19], [4.67, 13.24, 26.13], [2.34, 14.55, 26.97], [1.18, 9.39, 40.09], [3.5, 10.73, 40.09], [3.5, 8.04, 40.09], [1.18, 12.07, 40.09], [2.82, 12.07, 37.96], [0.49, 8.04, 37.96], [0.49, 10.73, 37.96], [2.82, 9.39, 37.96], [-0.19, 9.39, 35.83], [2.14, 10.73, 35.83], [2.14, 8.04, 35.83], [-0.19, 12.07, 35.83], [1.44, 12.07, 33.66], [3.74, 8.04, 33.66], [3.75, 10.73, 33.68], [1.42, 9.38, 33.65], [3.06, 9.39, 31.49], [0.73, 10.75, 31.48], [0.69, 8.0, 31.48], [3.06, 12.06, 31.5], [0.06, 12.14, 29.2], [2.38, 8.03, 29.34], [2.36, 10.73, 29.04], [0.01, 9.39, 29.36], [1.18, 4.01, 40.09], [3.5, 5.36, 40.09], [3.5, 2.67, 40.09], [1.18, 6.7, 40.09], [2.82, 6.7, 37.96], [0.49, 2.67, 37.96], [0.49, 5.36, 37.96], [2.82, 4.01, 37.96], [-0.19, 4.01, 35.83], [2.14, 5.36, 35.83], [2.14, 2.67, 35.83], [-0.19, 6.7, 35.83], [1.42, 6.7, 33.65], [3.75, 2.67, 33.69], [3.74, 5.36, 33.67], [1.42, 4.02, 33.68], [3.04, 3.98, 31.5], [0.7, 5.37, 31.49], [0.74, 2.65, 31.56], [3.04, 6.68, 31.51], [0.07, 6.64, 28.89], [2.38, 2.64, 29.18], [2.39, 5.34, 29.31], [0.04, 3.97, 29.42], [1.18, 14.76, 40.09], [3.5, 16.1, 40.09], [3.5, 13.41, 40.09], [1.18, 1.33, 40.09], [2.82, 1.33, 37.96], [0.49, 13.41, 37.96], [0.49, 16.1, 37.96], [2.82, 14.76, 37.96], [-0.19, 14.76, 35.83], [2.14, 16.1, 35.83], [2.14, 13.41, 35.83], [-0.19, 1.33, 35.83], [1.45, 1.33, 33.68], [3.76, 13.42, 33.68], [3.77, 16.1, 33.68], [1.44, 14.75, 33.68], [3.08, 14.78, 31.54], [0.73, 16.08, 31.53], [0.7, 13.44, 31.52], [3.06, 1.33, 31.51], [0.08, 1.31, 29.39], [2.37, 13.44, 29.45], [2.38, 16.09, 29.33], [0.04, 14.79, 29.3]], "largest_force_eV_per_A": 0.076}, "run_times": ["structure search with the learned potential PET-MAD and D3 (132 atoms): 162 s on 16 vCPUs (AMD EPYC).", "r²SCAN+rVV10 potentials and edges of a bulk crystal in our DFT code (5 atoms): 6 s on 16 vCPUs (Intel Xeon).", "HSE06 band edges of a bulk crystal in our DFT code (5 atoms): 7 s on 16 vCPUs (AMD EPYC).", "r²SCAN+rVV10 relaxation of a slab in our DFT code, 2 runs (132 atoms): 3,758 to 3,904 s each on 60 vCPUs (Intel Xeon).", "r²SCAN+rVV10 single point of a slab in our DFT code (132 atoms): 700 s on 60 vCPUs (Intel Xeon).", "r²SCAN+rVV10 relaxation of a slab in our DFT code, 2 runs (60 to 72 atoms): 53 to 286 s each on 16 vCPUs (AMD EPYC).", "r²SCAN+rVV10 single point of a slab in our DFT code, 2 runs (60 to 72 atoms): 47 to 144 s each on 16 vCPUs (AMD EPYC).", "r²SCAN+rVV10 relaxation of a slab in our DFT code, with no result as it stopped with an error, 4 runs: 1,322 to 2,656 s each on 16 vCPUs (AMD EPYC)."]}